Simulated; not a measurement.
{"formula": "Zr2NbAl", "space_group": "Cmcm", "property": "plasma frequency and Fermi velocity", "method": {"name": "r²SCAN", "program": "The DFT code and BoltzTraP2 26.3.1", "known_error": "In our tests on 28 metals, its plasma frequencies missed the measured ones by 13% in the median and were mostly too high, most of all in the magnets Fe and FeSn, at 1.7 and 2.6 times the measured."}, "notes": ["BoltzTraP2 interpolated the bands from 1535 irreducible k-points. The sums over the Fermi surface are at 300 K, without spin–orbit coupling. The plasma frequency is Drude's, unscreened. All electrons are taken to have one mean free path λ, which isn't calculated. Correlations that make electrons heavier are left out."], "values": {"plasma_frequency_eV": 2.94, "rms_fermi_velocity_1e5_m_per_s": 2.97, "resistivity_times_mean_free_path_1e-16_ohm_m2": 18.1, "lowest_plasma_frequency_eV": 2.74, "highest_plasma_frequency_eV": 3.23, "resistivity_times_mean_free_path_along_best_axis_1e-16_ohm_m2": 15.6, "resistivity_times_mean_free_path_along_worst_axis_1e-16_ohm_m2": 20.9}, "structure": {"cell": {"a": 6.419, "b": 9.991, "c": 4.941}, "sites": [["Zr", "8g", 0.2385, 0.1032, 0.25], ["Nb", "4c", 0, 0.3607, 0.25], ["Al", "4c", 0, 0.8379, 0.25]], "relaxed_in": "r²SCAN", "starting_structure": "a guess, made by putting other elements into another crystal's structure, and relaxing or resizing it with learned potentials"}, "ground_state": {"method": "r²SCAN", "program": "dft", "energy_above_hull_meV_per_atom": 50, "magnetic_order": "none"}, "notes_on_the_results": {"notes": ["The plasma frequency is 3.23 eV along c, 2.82 along b and 2.74 along a, with a root mean square of 2.94. On their own k-mesh, these sums have 0.74 states per eV and atom at the Fermi level.", "The resistivity times λ is 15.6 × 10⁻¹⁶ Ω m² along c, 18.6 along b and 20.9 along a, with a harmonic mean of 18.1."]}, "run_times": {"this_property": ["r²SCAN single point with band energies (8 atoms, 256 k-points, bands at 92 k-points): 16 s on 4 vCPUs (AMD EPYC).", "r²SCAN single point with band energies, 6 runs (8 atoms, 256 k-points): from 8 s (bands at 234 k-points) to 16 s (bands at 1,535 k-points) on 16 vCPUs (AMD EPYC), summing to 63 s.", "BoltzTraP2, band interpolation and Boltzmann transport, 4 runs (8 atoms, 7 bands): from 3 s (92 irreducible k-points) to 15 s (1,535 irreducible k-points) on 4 vCPUs (AMD EPYC), summing to 25 s.", "Together these used 20 vCPU-minutes."]}}